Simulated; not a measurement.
{"material": "Fm-3m PbTe(100) on P6₂22 CrSi₂(10-10)", "family": "junctions of semiconductors and insulators", "design": {"substrate": "CrSi2", "film": "PbTe", "fit": 1}, "method": "One abrupt interface between two stoichiometric slabs in vacuum, at 0 K, with the film strained to the substrate. Indices are on the axes of each space group's standard setting. Each crystal was relaxed beforehand in r²SCAN+rVV10 in VASP. The learned potential PET-MAD ranked its faces and endings, and with D3 chose the arrangement, and but for magnetic metals and some other magnets set the film's thinning and inner displacements and each slab's far face, which DFT holds as they are. r²SCAN+rVV10 in our DFT code (PAW, 480 eV, dipole correction) relaxed up to 6 Å on each side of the interface, and the same atoms of each slab alone, for up to three pairs of endings. The values are those of the pair with the highest work of separation less the cost of its two cuts, which is the potential's less what the bare slabs gain in DFT. Band edges are those of the unstrained bulk crystals in HSE06, plus any spin–orbit shift, lined up by the atoms' potentials in each slab's middle, and followed to the interface along any field there. The spin–orbit shifts of PbTe are HSE06's own, on that build. They're how far the whole zone's edges move, against the mean potential, when the coupling is turned on.", "check_against_measurements": {"summary": "The valence offsets were compared with published measurements on 103 pairs, whatever face was measured, and the conduction offsets on 40, many of them derived from measured gaps. They were 0.91 and 0.93 eV off (root mean square). Half of the valence offsets were within 0.38 eV, but 19 missed by over 1 eV, and the worst by 3.9 eV. Sorted afterwards, those with a face that is said to be made neutral by a partly filled plane, or with a warning of a field, did no better than predicting no change, and those with a gap of over 6 eV were about 1.2 eV off. The work and the dipole are unchecked. About a fifth of the library was added after this comparison: most of its magnets, ordered alloys and semimetals, every crystal of over 24 atoms, and those with Pr, Nd or a noble gas.", "properties": {"valence offset": {"bar": "missed, with a mean error in a change of 0.92 eV, against a bar of 0.35 and 1.76 for predicting no change", "least_change_taken_as_resolved": "0.95 eV"}, "conduction offset": {"bar": "missed, with a mean error in a change of 0.70 eV, against a bar of 0.35 and 1.42 for predicting no change", "least_change_taken_as_resolved": "0.95 eV"}}}, "known_limit": "Our DFT code often warns that a k-mesh, which is shifted off Γ, lacks the crystal's symmetry. For 107 bulk crystals with that warning, the HSE06 gaps were within 0.1 eV of VASP's. Its effect on the slabs is untested.", "warnings": ["Nothing tests how far the two crystals would react in time, or whether this interface could be grown. Other faces, endings or oxygen contents can give very different values."], "caution": "Some of these results are doubtful; see the notes after them.", "substrate": {"formula": "CrSi2", "space_group": "P6_222", "lattice_lengths_A": [4.361, 4.361, 6.31], "face": "(10-10)", "cells_in_the_ending": 1, "outer_planes_before_relaxing": "Cr, Si at 0.6 Å, Si₂ at 1.3 Å, Cr at 1.9 Å (the cut goes through a plane of Cr₂, and leaves it partly filled, with Cr)", "on_the_relaxed_bare_face": "each element's outermost atom lies at a depth of 0.0 Å for Cr and 0.4 Å for Si", "hse06_gap_eV": 1.38, "r2scan_rvv10_gap_without_spin_orbit_coupling_eV": 0.57, "spin_orbit_coupling_included": false, "bare_ionisation_energy_eV": 4.02, "bare_electron_affinity_eV": 2.64}, "film": {"formula": "PbTe", "space_group": "Fm-3m", "lattice_lengths_A": [6.508, 6.508, 6.508], "face": "(100)", "cells_in_the_ending": 1, "outer_planes_before_relaxing": "PbTe, PbTe at 3.3 Å", "on_the_relaxed_bare_face": "each element's outermost atom lies at a depth of 0.0 Å for Te and 0.2 Å for Pb", "note": "The lattice lengths are the unstrained crystal's, and the bare levels the strained film's.", "hse06_gap_eV": 0.2, "r2scan_rvv10_gap_without_spin_orbit_coupling_eV": 1.03, "spin_orbit_coupling_included": true, "bare_ionisation_energy_eV": 4.66, "bare_electron_affinity_eV": 4.46}, "fit": "4 cells of PbTe(100) on 3 of CrSi₂(10-10), with [001] along [0001], in 82.6 Å² and 218 atoms; the film is strained by +0.5% and −3.0% in the plane and +0.3% along its normal", "values": {"valence_offset_eV": null, "conduction_offset_eV": null, "work_of_separation_J_per_m2": null, "shortest_distance_across_A": 2.62, "interface_dipole_eV": null, "alignment": null}, "standard_errors": {}, "definitions": {"valence_offset_eV": "The film's valence edge less the substrate's.", "conduction_offset_eV": "The film's conduction edge less the substrate's.", "work_of_separation_J_per_m2": "The energy to part the interface into two relaxed slabs, with the film still strained.", "shortest_distance_across_A": "The shortest distance between an atom of the substrate and one of the film.", "interface_dipole_eV": "How far joining raises the film's levels against the substrate's, from where a common vacuum level puts them."}, "search": ["CrSi₂ ends, before relaxing and in one cell of its face, in Cr, Si at 0.6 Å, Si₂ at 1.3 Å, Cr at 1.9 Å (the cut goes through a plane of Cr₂, and leaves it partly filled, with Cr)", "PbTe ends, before relaxing and in one cell of its face, in PbTe, PbTe at 3.3 Å"], "other_endings": [], "bonding": "shortest distance across 2.62 Å (Te–Cr, the film's atom first); contacts within 1.17 times their covalent radii and 0.7 Å of both atoms' shortest: Te–Cr 6.1 per nm² at 2.62–2.86 Å, Te–Si 2.4 per nm² at 2.73–2.90 Å, Pb–Cr 3.6 per nm² at 2.78–3.25 Å, Pb–Si 3.6 per nm² at 2.86–2.92 Å", "structure": {"cell_A": [[0.0, 6.31, 0.0], [-13.082, 0.0, 0.0], [0.0, 0.0, 57.6]], "symbols": "Cr Si Si Si Cr Si Si Si Cr Cr Si Si Si Cr Si Si Si Cr Cr Si Si Si Cr Si Si Si Cr Cr Si Si Si Cr Si Si Si Cr Cr Si Si Si Cr Si Si Si Cr Cr Si Si Si Cr Si Si Si Cr Cr Si Si Si Cr Si Si Si Cr Cr Si Si Si Cr Si Si Si Cr Cr Si Si Si Cr Si Si Si Cr Cr Si Si Si Cr Si Si Si Cr Cr Si Si Si Cr Si Si Si Cr Cr Si Si Si Cr Si Si Si Cr Cr Si Si Si Cr Si Si Si Cr Cr Si Si Si Cr Si Si Si Cr Cr Si Si Si Cr Si Si Si Cr Cr Si Si Si Cr Si Si Si Cr Cr Si Si Si Cr Si Si Si Cr Cr Si Si Si Cr Si Si Si Cr Pb Te Pb Te Pb Te Pb Te Pb Te Pb Te Pb Te Pb Te Pb Te Pb Te Pb Te Pb Te Pb Te Pb Te Pb Te Pb Te Pb Te Pb Te Pb Te Pb Te Pb Te Pb Te Pb Te Pb Te Pb Te Pb Te Pb Te Pb Te", "substrate_atoms": 162, "positions_from_the_learned_potential_A": [[-7.61, 0.03, 6.76], [-6.58, 2.09, 7.17], [-7.83, 4.19, 7.67], [-5.41, 0.01, 7.71], [-8.74, 2.14, 8.53], [-7.6, 6.27, 9.07], [-5.48, 4.23, 9.14], [-6.55, 2.1, 9.68], [-5.44, 6.31, 10.4], [-7.63, 4.21, 10.42], [-8.73, 2.1, 11.0], [-5.44, 4.21, 11.64], [-7.64, 0.01, 11.62], [-6.54, 2.1, 12.27], [-5.45, 0.0, 12.9], [-7.63, 4.21, 12.9], [-8.72, 2.1, 13.52], [-7.63, 0.0, 14.16], [-5.45, 4.21, 14.16], [-6.54, 2.1, 14.79], [-7.63, 4.21, 15.42], [-5.45, 0.0, 15.42], [-8.72, 2.1, 16.05], [-7.63, 0.0, 16.67], [-5.45, 4.21, 16.67], [-6.54, 2.1, 17.3], [-5.45, 0.0, 17.93], [-7.63, 4.21, 17.93], [-8.72, 2.1, 18.57], [-5.45, 4.21, 19.19], [-7.63, 0.0, 19.19], [-6.54, 2.1, 19.82], [-5.45, 0.0, 20.45], [-7.63, 4.21, 20.45], [-8.72, 2.1, 21.08], [-7.63, 0.0, 21.71], [-5.45, 4.21, 21.71], [-6.54, 2.1, 22.34], [-7.63, 4.21, 22.97], [-5.45, 0.0, 22.97], [-8.72, 2.11, 23.58], [-7.63, 6.31, 24.23], [-5.46, 4.2, 24.23], [-6.55, 2.1, 24.87], [-5.45, 6.3, 25.44], [-7.62, 4.2, 25.47], [-8.72, 2.09, 26.16], [-5.46, 4.19, 26.78], [-7.65, 6.26, 26.74], [-6.56, 2.04, 27.35], [-5.37, 6.29, 27.98], [-7.58, 4.18, 28.17], [-4.36, 2.15, 28.59], [-5.39, 4.24, 29.21], [-3.25, 0.03, 6.76], [-2.22, 2.09, 7.17], [-3.47, 4.19, 7.67], [-1.05, 0.01, 7.71], [-4.38, 2.14, 8.53], [-3.24, 6.27, 9.07], [-1.12, 4.23, 9.14], [-2.19, 2.1, 9.68], [-1.08, 6.31, 10.4], [-3.27, 4.21, 10.42], [-4.37, 2.1, 11.0], [-1.08, 4.21, 11.64], [-3.28, 0.01, 11.62], [-2.18, 2.1, 12.27], [-1.09, 0.0, 12.9], [-3.27, 4.21, 12.9], [-4.36, 2.1, 13.52], [-3.27, 0.0, 14.16], [-1.09, 4.21, 14.16], [-2.18, 2.1, 14.79], [-3.27, 4.21, 15.42], [-1.09, 0.0, 15.42], [-4.36, 2.1, 16.05], [-3.27, 0.0, 16.67], [-1.09, 4.21, 16.67], [-2.18, 2.1, 17.3], [-1.09, 0.0, 17.93], [-3.27, 4.21, 17.93], [-4.36, 2.1, 18.57], [-1.09, 4.21, 19.19], [-3.27, 0.0, 19.19], [-2.18, 2.1, 19.82], [-1.09, 0.0, 20.45], [-3.27, 4.21, 20.45], [-4.36, 2.1, 21.08], [-3.27, 0.0, 21.71], [-1.09, 4.21, 21.71], [-2.18, 2.1, 22.34], [-3.27, 4.21, 22.97], [-1.09, 0.0, 22.97], [-4.36, 2.1, 23.57], [-3.26, 6.31, 24.22], [-1.1, 4.21, 24.23], [-2.19, 2.11, 24.85], [-1.09, 6.31, 25.45], [-3.27, 4.21, 25.44], [-4.36, 2.1, 26.12], [-1.04, 4.25, 26.8], [-3.26, 6.3, 26.71], [-2.19, 2.1, 27.29], [-1.23, 0.05, 28.14], [-3.24, 4.23, 28.05], [-0.07, 2.18, 28.55], [-1.15, 4.25, 29.21], [-11.97, 0.03, 6.76], [-10.94, 2.09, 7.17], [-12.19, 4.19, 7.67], [-9.77, 0.01, 7.71], [-0.02, 2.14, 8.53], [-11.96, 6.27, 9.07], [-9.84, 4.23, 9.14], [-10.91, 2.1, 9.68], [-9.81, 6.31, 10.4], [-11.99, 4.21, 10.42], [-0.01, 2.1, 11.0], [-9.8, 4.21, 11.64], [-12.0, 0.01, 11.62], [-10.9, 2.1, 12.27], [-9.81, 0.0, 12.9], [-12.0, 4.21, 12.9], [-13.08, 2.1, 13.52], [-11.99, 0.0, 14.16], [-9.81, 4.21, 14.16], [-10.9, 2.1, 14.79], [-11.99, 4.21, 15.42], [-9.81, 0.0, 15.42], [-13.08, 2.1, 16.05], [-11.99, 0.0, 16.67], [-9.81, 4.21, 16.67], [-10.9, 2.1, 17.3], [-9.81, 0.0, 17.93], [-11.99, 4.21, 17.93], [-13.08, 2.1, 18.57], [-9.81, 4.21, 19.19], [-12.0, 0.0, 19.19], [-10.9, 2.1, 19.82], [-9.81, 0.0, 20.45], [-12.0, 4.21, 20.45], [-13.08, 2.1, 21.08], [-11.99, 0.0, 21.71], [-9.81, 4.21, 21.71], [-10.9, 2.1, 22.34], [-11.99, 4.21, 22.97], [-9.81, 0.0, 22.97], [-0.0, 2.11, 23.58], [-11.98, 0.01, 24.23], [-9.82, 4.2, 24.24], [-10.9, 2.11, 24.87], [-9.81, 6.31, 25.45], [-11.99, 4.22, 25.46], [-0.01, 2.13, 26.1], [-9.79, 4.23, 26.79], [-12.07, 6.3, 26.74], [-10.94, 2.1, 27.35], [-10.0, 0.04, 28.08], [-11.94, 4.28, 28.24], [-8.82, 2.18, 28.63], [-9.78, 4.31, 29.18], [-10.02, 2.62, 50.66], [-10.02, 5.77, 50.84], [-10.01, 5.77, 47.7], [-10.01, 2.61, 47.59], [-10.02, 2.62, 44.31], [-10.02, 5.77, 44.31], [-10.02, 5.77, 41.04], [-10.02, 2.62, 41.04], [-10.02, 2.62, 37.78], [-10.02, 5.77, 37.78], [-9.89, 5.72, 34.64], [-10.01, 2.59, 34.52], [-10.3, 2.45, 31.25], [-10.01, 5.67, 31.39], [-3.48, 2.62, 50.66], [-3.47, 5.77, 50.84], [-3.47, 5.77, 47.7], [-3.47, 2.61, 47.59], [-3.48, 2.62, 44.31], [-3.48, 5.77, 44.31], [-3.48, 5.77, 41.04], [-3.48, 2.62, 41.04], [-3.48, 2.62, 37.78], [-3.48, 5.77, 37.78], [-3.46, 5.67, 34.49], [-3.45, 2.57, 34.68], [-3.82, 2.1, 31.36], [-3.32, 5.06, 30.86], [-0.2, 5.78, 50.66], [-0.2, 2.62, 50.84], [-0.2, 2.62, 47.7], [-0.2, 5.77, 47.59], [-0.2, 5.77, 44.31], [-0.2, 2.62, 44.31], [-0.2, 2.62, 41.04], [-0.2, 5.77, 41.04], [-0.2, 5.77, 37.78], [-0.2, 2.62, 37.78], [-0.19, 2.61, 34.62], [-0.24, 5.73, 34.45], [-13.02, 5.76, 31.22], [-0.39, 2.49, 31.28], [-6.75, 5.78, 50.66], [-6.74, 2.62, 50.84], [-6.74, 2.62, 47.7], [-6.74, 5.77, 47.59], [-6.75, 5.77, 44.31], [-6.75, 2.62, 44.31], [-6.75, 2.62, 41.04], [-6.75, 5.77, 41.04], [-6.75, 5.77, 37.78], [-6.75, 2.62, 37.78], [-6.68, 2.71, 34.56], [-6.75, 5.85, 34.59], [-7.17, 0.41, 30.22], [-6.67, 3.25, 31.41]], "relaxed_positions_A": [[-7.61, 0.03, 6.76], [-6.58, 2.09, 7.17], [-7.83, 4.19, 7.67], [-5.41, 0.01, 7.71], [-8.74, 2.14, 8.53], [-7.6, 6.27, 9.07], [-5.48, 4.23, 9.14], [-6.55, 2.1, 9.68], [-5.44, 6.31, 10.4], [-7.63, 4.21, 10.42], [-8.73, 2.1, 11.0], [-5.44, 4.21, 11.64], [-7.64, 0.01, 11.62], [-6.54, 2.1, 12.27], [-5.45, 0.0, 12.9], [-7.63, 4.21, 12.9], [-8.72, 2.1, 13.52], [-7.63, 0.0, 14.16], [-5.45, 4.21, 14.16], [-6.54, 2.1, 14.79], [-7.63, 4.21, 15.42], [-5.45, 0.0, 15.42], [-8.72, 2.1, 16.05], [-7.63, 0.0, 16.67], [-5.45, 4.21, 16.67], [-6.54, 2.1, 17.3], [-5.45, 0.0, 17.93], [-7.63, 4.21, 17.93], [-8.72, 2.1, 18.57], [-5.45, 4.21, 19.19], [-7.63, 0.0, 19.19], [-6.54, 2.1, 19.82], [-5.45, 0.0, 20.45], [-7.63, 4.21, 20.45], [-8.72, 2.1, 21.08], [-7.63, 0.0, 21.71], [-5.45, 4.21, 21.71], [-6.54, 2.1, 22.34], [-7.63, 4.21, 22.97], [-5.45, 0.0, 22.97], [-8.72, 2.11, 23.59], [-7.63, 6.31, 24.23], [-5.45, 4.2, 24.23], [-6.54, 2.09, 24.87], [-5.45, 6.29, 25.47], [-7.63, 4.19, 25.5], [-8.72, 2.09, 26.18], [-5.47, 4.18, 26.77], [-7.64, 6.27, 26.72], [-6.56, 2.04, 27.35], [-5.38, 6.26, 28.02], [-7.61, 4.15, 28.15], [-4.36, 2.12, 28.63], [-5.44, 4.18, 29.2], [-3.25, 0.03, 6.76], [-2.22, 2.09, 7.17], [-3.47, 4.19, 7.67], [-1.05, 0.01, 7.71], [-4.38, 2.14, 8.53], [-3.24, 6.27, 9.07], [-1.12, 4.23, 9.14], [-2.19, 2.1, 9.68], [-1.08, 6.31, 10.4], [-3.27, 4.21, 10.42], [-4.37, 2.1, 11.0], [-1.08, 4.21, 11.64], [-3.28, 0.01, 11.62], [-2.18, 2.1, 12.27], [-1.09, 0.0, 12.9], [-3.27, 4.21, 12.9], [-4.36, 2.1, 13.52], [-3.27, 0.0, 14.16], [-1.09, 4.21, 14.16], [-2.18, 2.1, 14.79], [-3.27, 4.21, 15.42], [-1.09, 0.0, 15.42], [-4.36, 2.1, 16.05], [-3.27, 0.0, 16.67], [-1.09, 4.21, 16.67], [-2.18, 2.1, 17.3], [-1.09, 0.0, 17.93], [-3.27, 4.21, 17.93], [-4.36, 2.1, 18.57], [-1.09, 4.21, 19.19], [-3.27, 0.0, 19.19], [-2.18, 2.1, 19.82], [-1.09, 0.0, 20.45], [-3.27, 4.21, 20.45], [-4.36, 2.1, 21.08], [-3.27, 0.0, 21.71], [-1.09, 4.21, 21.71], [-2.18, 2.1, 22.34], [-3.27, 4.21, 22.97], [-1.09, 0.0, 22.97], [-4.36, 2.11, 23.59], [-3.27, 6.31, 24.22], [-1.09, 4.21, 24.23], [-2.19, 2.1, 24.85], [-1.08, 6.31, 25.47], [-3.27, 4.2, 25.47], [-4.36, 2.1, 26.13], [-1.06, 4.23, 26.78], [-3.28, 6.3, 26.72], [-2.2, 2.1, 27.29], [-1.2, 0.01, 28.1], [-3.27, 4.19, 28.07], [-0.09, 2.18, 28.57], [-1.16, 4.25, 29.17], [-11.97, 0.03, 6.76], [-10.94, 2.09, 7.17], [-12.19, 4.19, 7.67], [-9.77, 0.01, 7.71], [-0.02, 2.14, 8.53], [-11.96, 6.27, 9.07], [-9.84, 4.23, 9.14], [-10.91, 2.1, 9.68], [-9.81, 6.31, 10.4], [-11.99, 4.21, 10.42], [-0.01, 2.1, 11.0], [-9.8, 4.21, 11.64], [-12.0, 0.01, 11.62], [-10.9, 2.1, 12.27], [-9.81, 0.0, 12.9], [-12.0, 4.21, 12.9], [-13.08, 2.1, 13.52], [-11.99, 0.0, 14.16], [-9.81, 4.21, 14.16], [-10.9, 2.1, 14.79], [-11.99, 4.21, 15.42], [-9.81, 0.0, 15.42], [-13.08, 2.1, 16.05], [-11.99, 0.0, 16.67], [-9.81, 4.21, 16.67], [-10.9, 2.1, 17.3], [-9.81, 0.0, 17.93], [-11.99, 4.21, 17.93], [-13.08, 2.1, 18.57], [-9.81, 4.21, 19.19], [-12.0, 0.0, 19.19], [-10.9, 2.1, 19.82], [-9.81, 0.0, 20.45], [-12.0, 4.21, 20.45], [-13.08, 2.1, 21.08], [-11.99, 0.0, 21.71], [-9.81, 4.21, 21.71], [-10.9, 2.1, 22.34], [-11.99, 4.21, 22.97], [-9.81, 0.0, 22.97], [0.0, 2.11, 23.59], [-11.99, 0.0, 24.22], [-9.81, 4.2, 24.23], [-10.9, 2.1, 24.87], [-9.81, 6.31, 25.47], [-11.99, 4.21, 25.49], [-0.01, 2.12, 26.11], [-9.81, 4.21, 26.76], [-12.05, 6.31, 26.73], [-10.94, 2.07, 27.36], [-9.92, -0.01, 28.02], [-11.98, 4.24, 28.21], [-8.84, 2.18, 28.69], [-9.83, 4.28, 29.13], [-10.0, 2.64, 50.73], [-10.0, 5.79, 50.9], [-9.99, 5.79, 47.76], [-10.0, 2.63, 47.65], [-10.0, 2.64, 44.37], [-10.0, 5.8, 44.37], [-10.0, 5.8, 41.11], [-10.0, 2.64, 41.11], [-10.0, 2.64, 37.84], [-10.0, 5.8, 37.84], [-9.9, 5.76, 34.71], [-10.0, 2.61, 34.62], [-10.33, 2.41, 31.32], [-10.06, 5.55, 31.41], [-3.46, 2.64, 50.73], [-3.46, 5.79, 50.9], [-3.45, 5.79, 47.76], [-3.45, 2.63, 47.65], [-3.46, 2.64, 44.37], [-3.46, 5.8, 44.37], [-3.46, 5.8, 41.11], [-3.46, 2.64, 41.11], [-3.46, 2.64, 37.84], [-3.46, 5.8, 37.84], [-3.47, 5.71, 34.64], [-3.44, 2.6, 34.74], [-3.92, 2.1, 31.45], [-3.34, 4.98, 30.86], [-0.19, 5.8, 50.73], [-0.19, 2.64, 50.9], [-0.18, 2.64, 47.76], [-0.18, 5.79, 47.65], [-0.19, 5.8, 44.37], [-0.19, 2.64, 44.37], [-0.19, 2.64, 41.11], [-0.19, 5.8, 41.11], [-0.19, 5.8, 37.84], [-0.19, 2.64, 37.84], [-0.16, 2.62, 34.7], [-0.23, 5.77, 34.58], [-13.08, 5.69, 31.23], [-0.45, 2.46, 31.26], [-6.73, 5.8, 50.73], [-6.73, 2.64, 50.9], [-6.72, 2.64, 47.76], [-6.73, 5.79, 47.65], [-6.73, 5.8, 44.37], [-6.73, 2.64, 44.37], [-6.73, 2.64, 41.11], [-6.73, 5.8, 41.11], [-6.73, 5.8, 37.84], [-6.73, 2.64, 37.84], [-6.68, 2.72, 34.64], [-6.73, 5.87, 34.6], [-7.23, 0.38, 30.23], [-6.72, 3.25, 31.45]], "largest_force_eV_per_A": 0.045}, "notes_on_the_results": {"warnings": ["Alone, the slab of CrSi₂ has states deep in its gap, as a face that isn't fully reconstructed does. Its bare levels, the dipole and the work may therefore be far from a real surface's, and so may the line-up where the crystals hardly bond.", "Spin–orbit coupling may close or invert PbTe's gap, so its edges may be out by a few tenths of an eV.", "The joined cell has next to no gap in r²SCAN, so the offsets depend on how the states there are filled.", "The joined cell has rearranged, moving an atom of Pb in PbTe by 1.5 Å, and another search could end elsewhere.", "The comparison with measurements had no search of the whole zone, and took every spin–orbit shift from r²SCAN, so it doesn't test how the edges of PbTe are found here."], "why_null": "Values of valence_offset_eV, conduction_offset_eV, work_of_separation_J_per_m2, interface_dipole_eV and alignment that aren't known to be sound are left out."}, "run_times": ["structure search with the learned potential PET-MAD and D3 (218 atoms): 355 s on 16 vCPUs (AMD EPYC).", "r²SCAN+rVV10 potentials and edges of a bulk crystal in our DFT code, 2 runs (2 to 9 atoms): 7 to 8 s each on 16 vCPUs (AMD EPYC, Intel Xeon).", "HSE06 band edges of a bulk crystal in our DFT code, 2 runs (2 to 9 atoms): 7 to 22 s each on 16 vCPUs (AMD EPYC, Intel Xeon).", "r²SCAN+rVV10 relaxation of a slab in our DFT code, 3 runs (56 to 218 atoms): 42 to 1,196 s each on 16 vCPUs (AMD EPYC).", "r²SCAN+rVV10 single point of a slab in our DFT code, 3 runs (56 to 218 atoms): 39 to 597 s each on 16 vCPUs (AMD EPYC).", "HSE06 band edges of CrSi₂, at listed points and over the zone, in our DFT code (9 atoms): 12 s on 16 vCPUs (AMD EPYC).", "HSE06 band edges of PbTe, at listed points and over the zone, in our DFT code (2 atoms): 8 s on 16 vCPUs (AMD EPYC).", "HSE06 band edges of PbTe over the zone, without and with spin–orbit coupling, each started from r²SCAN, in our DFT code (2 atoms): 23 s on 16 vCPUs (Intel Xeon)."]}